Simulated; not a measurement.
{"formula": "LiAgAt2", "space_group": "P3m1", "property": "orbital make-up of the electronic states", "method": {"name": "r²SCAN+rVV10, with Löwdin's projections of the states", "program": "our DFT code", "known_error": "In our tests on 61 crystals, our DFT code and VASP agreed within 0.05 eV on a centre and 1 point on a share nine times in ten, but another choice of orbitals often changes a share by 10 to 60% of itself, and typically moves a centre by 0.1 eV, or by 0.3 for an early metal's d and 0.7 for a metal's p."}, "notes": ["Our DFT code projects the states on free atoms' orbitals, made orthogonal by Löwdin's method, and our own script averages over energy, so counts and shares are approximate.", "A shell's centre is the mean energy of the middle 80% of its filled states, over all its element's atoms, and its marks are the means around their 10% and 90% points. Its count includes its share of the bonds, so a formally empty shell has one too.", "Energies are from the valence-band top, and states are counted down to −12 eV, or −17 for At 6p. A shell may have gaps between its marks, so its centre is a mean and needn't be a level. Weight in a distant band can pull a mark far out, and the centre too.", "The shares of the highest filled and the lowest empty state are means over any states that are degenerate with them. Those within 0.3 eV can differ, since a flatter band nearby can outweigh that state.", "These states are calculated without spin–orbit coupling, which would split At 6p.", "The remaining notes are on the crystal's structure and ground state.", "Nearly all the compounds of At from which the hull is built are copies of like elements' compounds, so a missing competing phase is likelier than usual.", "Spin–orbit coupling, left out unless a result names it, is strong in At. In our r²SCAN tests it raised four astatides' formation energies by 0.2 eV per At atom, lowered KAtF₄'s by as much, and narrowed the astatides' gaps by up to 0.9 eV.", "The gap in r²SCAN+rVV10 is typically 20 to 30% too narrow, by our tests.", "With spin–orbit coupling a gap in r²SCAN+rVV10 is usually too narrow, so it needn't be nearer the real one than the gap without."], "caution": "Some of these results are doubtful; see the notes after them.", "structure": {"cell": {"a": 4.705, "c": 7.609}, "sites": [["Li", "1a", 0, 0, 0], ["Ag", "1b", "1/3", "2/3", 0.4891], ["At", "1a", 0, 0, 0.6249], ["At", "1b", "1/3", "2/3", 0.1079]], "relaxed_in": "r²SCAN+rVV10", "starting_structure": "a guess, made by putting other elements into another crystal's structure, with its cell estimated from like compounds, by learned potentials and a fit to DFT's volumes"}, "values": {"filled_shells": {"Ag 4d": {"electrons_per_atom": 9.9, "centre_eV": -3.06, "lower_mark_eV": -3.8, "upper_mark_eV": -1.3}, "At 6p": {"electrons_per_atom": 5.5, "centre_eV": -2.06, "lower_mark_eV": -3.7, "upper_mark_eV": -0.7}}, "shares_within_0.3_eV_of_the_valence_band_top_percent": {"At 6p": 74, "Ag 4d": 24, "the rest": 1}, "shares_within_0.3_eV_of_the_conduction_band_bottom_percent": {"At 6p": 10, "the rest": 90}, "shares_of_the_highest_filled_state_percent": {"At 6p": 75, "Ag 4d": 24, "the rest": 1}, "shares_of_the_lowest_empty_state_percent": {"At 6p": 5, "the rest": 95}}, "ground_state": {"method": "r²SCAN+rVV10", "program": "our DFT code", "energy_above_hull_meV_per_atom": 40, "magnetic_order": "none"}, "notes_on_the_results": {"notes": ["The rest of the states lies in shells that aren't named, such as most elements' outer s, or in no orbital, as between the atoms. At the conduction-band bottom it is so large that the named shells are a poor description. Most metals' empty p shells aren't projected on, so their neighbours' counts and shares take in part of that weight."]}, "run_times": {"this_property": ["Our DFT code, r²SCAN+rVV10 single point with density of states (4 atoms, 144 k-points, 1,568-point k-mesh for the density of states): 13 s on 16 vCPUs (Intel Xeon)."]}}